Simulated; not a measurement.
{"formula": "Y2NbRu3", "space_group": "Cmmm", "property": "Bader charges", "method": {"name": "r²SCAN, with Bader's analysis of the density", "program": "our DFT code", "known_error": "In our tests on over 100 crystals, our DFT code's and VASP's mean charges of an element differed by 0.01 e in the median, and by about 0.3 e at most, in perchlorates, where our DFT code's match a calculation with all the electrons."}, "notes": ["Sites are numbered by element in the order of the structure's list, and are given only where an element's atoms differ by 0.05 e or more.", "A Bader charge is not an oxidation state: in a salt it's usually smaller, and in an alloy it also counts how the atoms share the space.", "Our own script averages the atoms' charges, and gives any maximum of the density on a bond between two like atoms of a non-metal or metalloid to those atoms.", "Electrons between the atoms, as in an electride, count as an atom's unless the density has a maximum there."], "values": {"mean_charges_e": {"Y": 1.53, "Nb": 1.18, "Ru": -1.41}, "charges_of_unlike_sites_e": {"Ru1": -1.49, "Ru2": -1.37}, "mean_basin_volumes_Å3": {"Y": 13.9, "Nb": 14.1, "Ru": 22.5}}, "structure": {"cell": {"a": 4.66, "b": 13.962, "c": 6.727}, "sites": [["Y", "2a", 0, 0, 0], ["Y", "2d", 0, 0, 0.5], ["Y", "4i", 0, 0.3341, 0], ["Nb", "4j", 0, 0.3318, 0.5], ["Ru", "4l", 0, 0.5, 0.2694], ["Ru", "8n", 0, 0.174, 0.2767]], "relaxed_in": "r²SCAN", "starting_structure": "a guess, made by putting other elements into a known structure and scaling its cell"}, "ground_state": {"method": "r²SCAN", "program": "our DFT code", "energy_above_hull_meV_per_atom": 17, "magnetic_order": "none"}, "notes_on_the_results": {"notes": ["The remaining notes are on the crystal's structure and ground state.", "The crystal lies 17 meV per atom above another structure of this formula, one from our own calculations in space group Pmmm."]}, "run_times": {"this_property": ["Our DFT code, r²SCAN single point with Bader charges (12 atoms, 432 k-points): 17 s on 16 vCPUs (AMD EPYC)."]}}